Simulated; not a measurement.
{"formula": "WMo4Si3", "space_group": "I4/mcm", "property": "plasma frequency and Fermi velocity", "method": {"name": "r²SCAN", "program": "The DFT code and BoltzTraP2 26.3.1", "known_error": "In our tests on 28 metals, its plasma frequencies missed the measured ones by 13% in the median and were mostly too high, most of all in the magnets Fe and FeSn, at 1.7 and 2.6 times the measured."}, "notes": ["BoltzTraP2 interpolated the bands from 692 irreducible k-points. The sums over the Fermi surface are at 300 K, without spin–orbit coupling. The plasma frequency is Drude's, unscreened. All electrons are taken to have one mean free path λ, which isn't calculated. Correlations that make electrons heavier are left out."], "values": {"plasma_frequency_eV": 3.42, "rms_fermi_velocity_1e5_m_per_s": 3.64, "resistivity_times_mean_free_path_1e-16_ohm_m2": 16.1, "lowest_plasma_frequency_eV": 3.14, "highest_plasma_frequency_eV": 3.55, "resistivity_times_mean_free_path_along_best_axis_1e-16_ohm_m2": 14.9, "resistivity_times_mean_free_path_along_worst_axis_1e-16_ohm_m2": 19.2}, "structure": {"cell": {"a": 9.62, "c": 4.933}, "sites": [["W", "4b", 0, 0.5, 0.25], ["Mo", "16k", 0.0761, 0.2241, 0], ["Si", "4a", 0, 0, 0.25], ["Si", "8h", 0.1678, 0.6678, 0]], "relaxed_in": "r²SCAN", "starting_structure": "a guess, made by putting other elements into another crystal's structure, and relaxing or resizing it with learned potentials"}, "ground_state": {"method": "r²SCAN", "program": "dft", "energy_above_hull_meV_per_atom": 4, "magnetic_order": "none"}, "notes_on_the_results": {"notes": ["The plasma frequency is 3.55 eV in the ab plane and 3.14 along c, with a root mean square of 3.42. On their own k-mesh, these sums have 0.48 states per eV and atom at the Fermi level.", "The resistivity times λ is 14.9 × 10⁻¹⁶ Ω m² in the ab plane and 19.2 along c, with a harmonic mean of 16.1."]}, "run_times": {"this_property": ["r²SCAN single point with band energies, 7 runs (16 atoms, 192 k-points): from 8 s (bands at 42 k-points) to 33 s (bands at 320 k-points) on 16 vCPUs (AMD EPYC), summing to 2.5 min.", "BoltzTraP2, band interpolation and Boltzmann transport, 4 runs (16 atoms): from 3 s (9 bands, 42 irreducible k-points) to 7 s (10 bands, 692 irreducible k-points) on 4 vCPUs (AMD EPYC), summing to 19 s.", "Together these used 42 vCPU-minutes."]}}